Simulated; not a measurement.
{"subject": "a clean grain boundary", "material": "RhAl (CsCl type)", "boundary": "Σ3 (111)[1-10] symmetric tilt boundary", "method": "Plane-wave PAW DFT in our DFT code, at 0 K, without vibrations or spin–orbit coupling. The cell is a periodic bicrystal of 28 atoms, with two equivalent boundaries about 12 Å apart. r²SCAN relaxed its atoms (to 0.01 eV/Å, from a shaken start in place of the program's test for saddles) and its third vector, with the other two held at r²SCAN's bulk lattice. The boundary's energy is the bicrystal's excess over the perfect crystal, on the same k-points in the plane. The work of separation is the energy to part one boundary into two faces in 4 times its repeat, so it has no plastic work and no larger reconstruction. The faces are as the cut leaves them, and may keep part of the boundary. They may also be rough, or rebuild within that repeat as they relax. r²SCAN relaxed the faces on a coarser mesh, and their energy is on one as fine as the bicrystal's. The values in PBEsol and RPBE are single points on r²SCAN's structures, scaled evenly to each method's own bulk volume. The bicrystal's mesh has 200 k-points, a Gaussian smearing of 0.15 eV is extrapolated to none, and the smooth cutoff's middle is 450 eV in r²SCAN, 450 eV in PBEsol and 450 eV in RPBE. The search for lower electronic states was on for these energies.", "search": "Potentials only proposed the structures. 989 trials, many with annealing, varied the grains' slide and the boundary's number of atoms, in repeats of up to 6 coincidence cells, at the crystal's own composition. Most ran on the learned potential NEP89, and the learned potential PET-MAD ranked the best. The first two searches, which were independent, ended on the same energy. r²SCAN relaxed 6 candidates, and this is the lowest that ended soundly, or the simplest within 0.003 J/m² plus 0.7% of it. The cut is the weaker in r²SCAN of the two weakest that the potential found in 416 trials, in the boundary's own repeat and a larger one. It tried flat and wavy cuts, and others from annealing which side each atom goes to, on a fitted count of broken bonds.", "lab_check": "Our energies of conducting compounds' boundaries have no lab check, as we found no usable measurement.", "our_tests": "These are of samples from all our crystals. Of 62 boundaries searched again, about three times as long and from other seeds, 4 fell by 3 to 5% in energy and no other by over 1%. In 30, grains 1.7 times as thick changed the energy by 1.3% on average (at most 6.5%), and the excess volume by 0.03 Å (10% of its mean). Relaxing 13 again, with no symmetry and the program's own tolerances and test for saddles, left 12 within 0.5%, while one grain of the other transformed. On six, VASP's r²SCAN was within 3% of our DFT code's in the work of separation, and in the energy within 4%, or 0.003 J/m² for a twin of 0.02.", "doubts": ["Its work of separation is an upper bound, as a larger repeat or a further search may find a weaker cut."], "geometry": {"relation": "The upper grain is the lower one turned by 180° about the boundary's normal.", "disorientation_deg": 60, "lower_grain's_directions": {"x": "[1-10]", "y": "[11-2]"}, "r²SCAN_lattice_constants_A": [2.979, 2.979, 2.979], "in_series": ["symmetric tilt about [1-10], at 109.5° (the tilt angle, which is 0° on (001))", "symmetric tilt about [11-2], at 180° (the tilt angle, which is 0° on (1-10))", "twist on (111), at 60° (the twist angle)", "the misorientation of the (111) twin, on other planes through [1-10], at 0° (the plane's inclination to (111))"]}, "boundary_energy_J_m2": {"r²SCAN": 1.666, "PBEsol": 1.71, "RPBE": 1.452}, "work_of_separation_J_m2": {"r²SCAN": 3.17, "PBEsol": 3.27, "RPBE": 2.52}, "agreement": "The methods agree on the sign of the boundary's energy, and span 15% of r²SCAN's value. The methods agree on the sign of the work of separation, and span 24% of r²SCAN's value.", "r²SCAN_plain_faces": {"about": "r²SCAN relaxed the perfect crystal's slab, 14 Å thick or more and in its smallest repeat, at the flat cut on this plane that the potential found weakest. Where the grains' planes differ, it's the mean of their two slabs. The work to those faces is the work of that cleaving less the boundary's energy.", "work_of_cleaving_the_perfect_crystal_J_m2": 4.9, "work_of_separation_to_those_faces_J_m2": 3.23}, "r²SCAN_form": {"about": "A bond joins unlike atoms within 3.22 Å, so any between like atoms go uncounted. An atom is disturbed if its nearest shells, of twelve or more atoms, lie, as a root mean square, over a tenth of the shortest bond from their places in either grain. A hole's radius is the distance from its middle to the nearest nucleus. Counts are for one boundary.", "excess_volume_A3_per_A2": 0.4, "repeat_in_coincidence_cells": 1, "repeat's_area_A2": 15.4, "the_boundary's_plane_is": "a mirror", "disturbed_atoms_per_nm2": 32.5, "net_bonds_missing_per_nm2": 13.0, "bonds_cut_in_separation_per_nm2": 26.0, "shortest_distances_A": {"bicrystal": {"Al–Al": 2.45, "Al–Rh": 2.46, "Rh–Rh": 2.96}, "bulk": {"Al–Al": 2.98, "Al–Rh": 2.58, "Rh–Rh": 2.98}}, "roomiest_hole's_radius_A": {"bicrystal": 2.08, "bulk": 1.67}}, "r²SCAN_sites": {"about": "The 4 most disturbed of the boundary's unlike sites, and then the bulk's.", "columns": ["element", "height_over_the_boundary_A", "in_each_repeat", "bonds", "shortest_bond_A", "mean_bond_A", "voronoi_volume_A3"], "rows": [["Rh", 0.0, 1, 8, 2.71, 2.72, 16.2], ["Al", 1.22, 2, 7, 2.46, 2.6, 13.6], ["Rh", 1.93, 2, 7, 2.53, 2.54, 14.4], ["Al", 2.71, 2, 8, 2.55, 2.61, 13.3], ["Rh", "bulk", null, 8, 2.58, 2.58, 13.2], ["Al", "bulk", null, 8, 2.58, 2.58, 13.2]]}, "r²SCAN_other_forms": [{"repeat_in_coincidence_cells": 5, "boundary_energy_J_m2": 1.842, "excess_volume_A3_per_A2": 0.46}, {"repeat_in_coincidence_cells": 1, "boundary_energy_J_m2": 1.864, "excess_volume_A3_per_A2": 0.58}], "r²SCAN_structure": {"about": "The relaxed bicrystal, in Cartesian Å. One boundary lies at z = 12.43, and the other at about 0.", "cell": [[4.212, 0.0, 0.0], [2.106, 3.648, 0.0], [0.0, 0.0, 24.867]], "atoms": ["Rh 2.11 1.22 0.00", "Al 0.00 0.00 1.22", "Rh 4.21 2.43 1.93", "Al 2.11 1.22 2.71", "Rh 0.00 0.00 3.68", "Al 4.21 2.43 4.48", "Rh 2.11 1.22 5.36", "Al 0.00 0.00 6.22", "Rh 4.21 2.43 7.07", "Al 2.11 1.22 7.95", "Rh 0.00 0.00 8.76", "Al 4.21 2.43 9.72", "Rh 2.11 1.22 10.50", "Al 0.00 0.00 11.21", "Rh 4.21 2.43 12.43", "Al 0.00 0.00 13.66", "Rh 2.11 1.22 14.37", "Al 4.21 2.43 15.14", "Rh 0.00 0.00 16.11", "Al 2.11 1.22 16.91", "Rh 4.21 2.43 17.79", "Al 0.00 0.00 18.65", "Rh 2.11 1.22 19.51", "Al 4.21 2.43 20.39", "Rh 0.00 0.00 21.19", "Al 2.11 1.22 22.16", "Rh 4.21 2.43 22.93", "Al 0.00 0.00 23.64"]}, "run_times": ["search for the boundary's low forms, on the learned potential NEP89 (in LAMMPS) and the learned potential PET-MAD, 2 runs: 420 to 452 s each on 16 vCPUs (AMD EPYC, Intel Xeon).", "r²SCAN relaxation of the bulk, in our DFT code (2 atoms): 17 s on 16 vCPUs (AMD EPYC).", "r²SCAN relaxation of one form of the boundary, with single points of it and of the perfect crystal, in our DFT code, 2 runs (28 atoms): 42 to 44 s each on 8 vCPUs (AMD EPYC).", "r²SCAN relaxation of one form of the boundary, with single points of it and of the perfect crystal, in our DFT code (148 atoms): 176 s on 32 vCPUs (AMD EPYC).", "r²SCAN relaxation of one form of the boundary, with single points of it and of the perfect crystal, in our DFT code, 3 runs (60 to 120 atoms): 92 to 241 s each on 16 vCPUs (AMD EPYC).", "choice of the supercell (112 atoms): 1 s on 16 vCPUs (Intel Xeon).", "r²SCAN relaxation of the boundary's supercell, in our DFT code, 2 runs (112 atoms): 9 to 42 s each on 16 vCPUs (AMD EPYC).", "search for the weakest cut, on the learned potential PET-MAD, 2 runs (28 to 112 atoms): 35 to 89 s each on 16 vCPUs (Intel Xeon).", "r²SCAN relaxation and single point of the cleaved cell, in our DFT code (28 atoms): 88 s on 16 vCPUs (AMD EPYC).", "r²SCAN single points of the bicrystal and the perfect crystal, in our DFT code, 2 runs (14 atoms): 81 to 88 s each on 16 vCPUs (AMD EPYC).", "search for the weakest cut, by annealing on broken bonds and then on the learned potential PET-MAD, 2 runs (28 to 112 atoms): 60 to 140 s each on 16 vCPUs (AMD EPYC, Intel Xeon).", "r²SCAN relaxation and single point of the cleaved cell, in our DFT code, 2 runs (112 atoms): 40 to 55 s each on one H100.", "PBEsol relaxation of the bulk, in our DFT code (2 atoms): 13 s on 16 vCPUs (AMD EPYC).", "PBEsol single points of the bicrystal and the perfect crystal, in our DFT code (28 atoms): 79 s on 8 vCPUs (AMD EPYC).", "PBEsol single point of the cleaved cell, in our DFT code (112 atoms): 26 s on one H100.", "RPBE relaxation of the bulk, in our DFT code (2 atoms): 14 s on 16 vCPUs (AMD EPYC).", "RPBE single points of the bicrystal and the perfect crystal, in our DFT code (28 atoms): 64 s on 8 vCPUs (AMD EPYC).", "RPBE single point of the cleaved cell, in our DFT code (112 atoms): 17 s on one H100.", "r²SCAN single points of the bicrystal and the perfect crystal, in our DFT code (148 atoms): 713 s on 32 vCPUs (AMD EPYC).", "search for the perfect crystal's weakest flat cut, on the learned potential PET-MAD (18 atoms): 15 s on 8 vCPUs (AMD EPYC).", "r²SCAN relaxation and single point of the cleaved cell, in our DFT code (18 atoms): 144 s on 8 vCPUs (Intel Xeon)."]}